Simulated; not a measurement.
{"reaction": "MoHCp(CO)3 + SiH4 → Mo(SiH3)Cp(CO)3 + H2", "what": "Silylation in the gas: the SiH3 of SiH4 takes the place of H on Mo, and that leaves with its H.", "abbreviations": {"Cp": "cyclopentadienyl, C5H5"}, "about": "One reaction of two uncharged molecules in the gas. The first is a precursor for atomic layer or chemical vapour deposition, a fragment of one or the product of its earlier exchanges, and the other a co-reactant, etchant, by-product or radical that it may meet. Such reactions run where doses overlap, and are only analogues of those on a surface. The reaction was listed by rule, so the same pair may react faster in another way, and its molecules may never have been made. Each is taken as a monomer, though some, such as BH3 and many of Al's, dimerise. Formulas show which atoms are joined, and no multiple bonds.", "method": {"program": "PySCF 2.15.1, in Gaussian basis sets with density fitting. Elements beyond Kr have scalar-relativistic core potentials, and lighter ones no relativity.", "search": "The learned potential OrbMol-v2 searched each molecule's shapes, conformers and spins. It sought the path from random guesses with the bonds half made, and by drawing the free molecules together, and followed each saddle down on both sides. Isomers of one complex are taken to interconvert freely.", "structures": "The lowest few forms of each molecule and the lowest path's saddles were relaxed in ωB97X-D3(BJ), in def2-TZVP with def2-SVP on C and H. So were that path's intermediates, and the reactants' complex and the deepest one where the potential binds them by over 34 kJ/mol, in one whole spin. That functional also gave the harmonic vibrations (by finite differences), the dipoles, the Mayer bond orders and the Hirshfeld charges, whose free atoms are spherical, spin-restricted Hartree–Fock ones.", "energies": "Single points on those structures in def2-TZVPD, with no counterpoise correction. ωB97M-V is the main method, and each molecule has the spin that is lowest in it. Open shells are unrestricted, and so is a singlet saddle, pair's complex or molecule with a partly filled d shell, where ωB97X-D3(BJ) finds that lower. Those states were tested for stability only in that functional, from which the others start. The d⁰ molecules of Cr, Ru and Os were tested too, unless a doubt says otherwise, but are taken as open shells only where all four functionals prefer that by 8 kJ/mol or more, since exact exchange favours it. Other singlet molecules are restricted and untested. r²SCAN has no exact exchange, and usually puts barriers too low. Spin–orbit coupling is left out, but for the levels of free O, OH and halogen atoms, which are from separate first-order PBE0 runs in our DFT code.", "thermal_terms": "Ideal gases at 1 bar, of rigid rotors with unscaled harmonic vibrations, each in one conformer. The entropy of modes under about 100 cm⁻¹ is damped by Grimme's formula. All the methods share these terms.", "rates": "Transition-state theory from the free reactants over each saddle, with Eckart's tunnelling. That is in series with their meeting, as hard spheres 5 Å across, and with the products' parting, by detailed balance with such a meeting (or for a single product, with its falling apart at kT/h). They're forward rates, in the limit of high pressure, with any complex in a steady state. An error of 10 kJ/mol changes one eightfold at 300 °C. The shared entropies' error can be tenfold too, and isn't in the spread."}, "known_errors": ["Against measurements on small molecules, ωB97M-V missed three of our five marks. Its reaction enthalpies are off by 7 kJ/mol on average (8%) in 27 cases with no transition metal, which passed, and by 20 (24%) in 14 with one, which missed. Its 16 rates of abstraction are off threefold on average, which passed. Its 12 other rates are off twentyfold, and their changes between like cases by 106%, which missed. The worst are its only two of transition metals: Ti(NMe2)4 with NH3 is ten million times too slow, for no known reason, and Fe(CO)4 with H2, which changes spin, 20,000 times too fast. Its 20 activation energies are off by 7 kJ/mol (42%), which missed. In that order CCSD(T), which lacks that Ti case, is off by 6%, 16%, elevenfold, eightfold and 21%. Four more cases have no calculated rate. Nearly all the rates are of silanes and germanes, and none is of Mo, W, Ru, Rh or Ir, nor of an exchange between centres, a silylation, an addition to an oxo or a transfer of O.", "In 47 random cases with a rate, most of them small, a separate search from other random starts gave one over ten times higher in 1 (2%), by 300,000 times, and over ten times lower in 2.", "DFT refines only the potential's lowest saddle for a stage, unless that fails. "], "molecules": {"MoHCp(CO)3": {"spin": "singlet", "reacting_bonds": ["Mo–H 1.70 Å, order 0.72"], "charges_e": ["Mo +0.30"], "dipole_D": 3.69, "symmetry_number": 1}, "SiH4": {"spin": "singlet", "reacting_bonds": ["H–Si 1.48 Å, order 0.96"], "dipole_D": 0.0, "symmetry_number": 12}, "Mo(SiH3)Cp(CO)3": {"spin": "singlet", "reacting_bonds": ["Mo–Si 2.54 Å, order 0.81"], "charges_e": ["Mo +0.29"], "dipole_D": 4.25, "symmetry_number": 1}, "H2": {"spin": "singlet", "reacting_bonds": ["H–H 0.76 Å, order 1.00"], "dipole_D": 0.0, "symmetry_number": 2}}, "reaction_enthalpy_at_298_K_kJ_mol": {"ωB97M-V": -25.5, "PW6B95-D3(BJ)": -34.2, "PBE0-D3(BJ)": -34.8, "r²SCAN-D4": -32.5, "range": "9.3 kJ/mol, 29% of their mean size", "signs": "agree"}, "of_which_zero_point_kJ_mol": -5.6, "reaction_entropy_at_298_K_J_mol_K": -32.8, "ωB97M-V_reaction_free_energy_at_1_bar_kJ_mol": {"100 °C": -13.3, "200 °C": -10.4, "300 °C": -7.9, "400 °C": -5.6}, "paths": [{"whole_spin": "singlet", "tries": 160, "path": "The lowest found. A lower one may exist.", "stages": [{"imaginary_mode_cm-1": "661i", "enthalpy_over_the_free_reactants_at_298_K_kJ_mol": {"ωB97M-V": 191.7, "PW6B95-D3(BJ)": 182.9, "PBE0-D3(BJ)": 172.2, "r²SCAN-D4": 171.9, "range": "19.8 kJ/mol, 11% of their mean size", "signs": "agree"}, "of_which_zero_point_kJ_mol": -3.1, "entropy_at_298_K_J_mol_K": -130.1, "parting": ["Mo–H 1.73 Å, order 0.59", "H–Si 1.93 Å, order 0.24"], "forming": ["Mo–Si 2.56 Å, order 0.76", "H–H 1.22 Å, order 0.24"], "other_bonds_between_the_two": ["Mo–H 1.72 Å, order 0.50"], "charge_on_the_first_reactants_atoms_e": 0.08, "structure_Å": "Mo 0.00 0.00 0.00; C -1.83 0.01 2.31; H -1.50 0.40 3.28; C -2.29 -1.30 2.05; H -2.29 -2.12 2.76; C -2.58 -1.39 0.68; H -2.92 -2.28 0.16; C -2.37 -0.10 0.08; H -2.77 0.20 -0.89; C -1.94 0.78 1.11; H -1.92 1.87 1.07; C 0.23 -1.84 1.10; O 0.47 -2.81 1.63; C -0.26 1.63 -1.12; O -0.42 2.54 -1.80; C 0.48 -0.72 -1.77; O 0.76 -1.11 -2.81; H 1.62 -0.45 -0.37; Si 1.29 2.00 0.96; H 0.34 3.15 1.06; H 1.78 1.78 2.35; H 2.44 2.42 0.13; H 1.56 0.10 0.71"}]}], "rates": {"°C": [100, 200, 300, 400], "log10_rate_constant_cm3_per_molecule_and_s": {"ωB97M-V": [-40.0, -34.2, -30.4, -27.6], "PW6B95-D3(BJ)": [-38.7, -33.2, -29.6, -27.0], "PBE0-D3(BJ)": [-37.2, -32.0, -28.6, -26.1], "r²SCAN-D4": [-37.2, -32.0, -28.6, -26.1], "range": [2.8, 2.2, 1.8, 1.5]}, "ωB97M-V_log10_chance_per_collision": [-30.6, -24.8, -21.1, -18.4], "ωB97M-V_limited_at_300_°C_by": "a saddle", "ωB97M-V_tunnelling_factor_at_the_highest_saddle": [1.3, 1.2, 1.1, 1.1]}, "doubts": ["Some of these results are doubtful; see the notes after them."], "notes_on_the_results": {"doubts": ["On the potential the singlet saddle's descent towards the reactants stops in a strained form, about 132 kJ/mol over them. The way between the two wasn't sought, so the barrier may be higher.", "On the potential the singlet saddle's descent towards the products stops in a strained form, about 200 kJ/mol over them. The way between the two wasn't sought, so the barrier may be higher."]}, "run_times": ["search over shapes, conformers and spins, with the learned potential OrbMol-v2, 4 runs (2 to 21 atoms): 12 to 160 s each on 4 vCPUs (AMD EPYC, Intel Xeon).", "ωB97X-D3(BJ) relaxations and vibrations, and single points in four functionals, in PySCF (18 atoms): 3,299 s on 8 vCPUs (AMD EPYC).", "ωB97X-D3(BJ) relaxations and vibrations, and single points in four functionals, in PySCF, 2 runs (2 to 5 atoms): 8 to 24 s each on 4 vCPUs (AMD EPYC).", "ωB97X-D3(BJ) relaxations and vibrations, and single points in four functionals, in PySCF (21 atoms): 3,405 s on 16 vCPUs (AMD EPYC).", "search for a reaction's path, with the learned potential OrbMol-v2, 2 runs (23 atoms): 1,201 to 1,342 s each on 16 vCPUs (AMD EPYC).", "ωB97X-D3(BJ) saddle search and vibrations, and single points in four functionals, in PySCF (23 atoms): 1,496 s on 16 vCPUs (AMD EPYC)."]}